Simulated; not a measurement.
{"material": "Pnma PdSi(011) on I4₁/a BaMoO₄(101)", "family": "metals on semiconductors and insulators", "design": {"substrate": "BaMoO4", "film": "PdSi", "fit": 1}, "method": "One abrupt interface between two stoichiometric slabs in vacuum, at 0 K, with the film strained to the substrate. Indices are on the axes of each space group's standard setting. Each crystal was relaxed beforehand in r²SCAN+rVV10 in VASP. The learned potential PET-MAD ranked its faces and endings, and with D3 chose the arrangement, and but for magnetic metals and some other magnets set the film's thinning and inner displacements and each slab's far face, which DFT holds as they are. r²SCAN+rVV10 in our DFT code (PAW, 480 eV, dipole correction) relaxed up to 6 Å on each side of the interface, and the same atoms of each slab alone, for up to three pairs of endings. The values are those of the pair with the highest work of separation less the cost of its two cuts, which is the potential's less what the bare slabs gain in DFT. Band edges are those of the unstrained bulk crystals in HSE06, plus any spin–orbit shift from r²SCAN in VASP, lined up by the atoms' potentials in each slab's middle, and followed to the interface along any field there.", "check_against_measurements": {"summary": "The barriers were compared with published measurements on 249 pairs, whatever face was measured and with a pair's two barriers related by its measured gap, and were 0.45 eV off for electrons and 0.53 for holes (root mean square), with the largest misses on wide gaps. Their differences between two substrates under one metal beat predicting none, though for electrons only narrowly without the gaps of over 5 eV, but those between two metals on one substrate didn't: they were 0.44 eV off against 0.38, though 70% of those measured at 0.2 eV or more had the right sign. The works were compared with those of 62 pairs, mostly from liquid drops on ceramics or glass and then raised by 28% (the median by which the solid metals' calculated surface energies exceed their liquids' measured surface tensions), and were 0.76 J/m² too high on average, most of all on nitrides, SiC and diamond, and their differences were worse than predicting none (1.04 against 0.54 J/m²). The dipole is unchecked. Where two metals' barriers were calculated to differ by 0.65 eV or more, the measured difference was typically a third of that, so a ranking of metals is the calculation's, and may not hold in real contacts. The 25 electron barriers that were calculated at 0.6 eV or less, with 1.5 eV or more for holes, were 0.5 eV too low on average. About a fifth of the library was added after this comparison: most of its magnets, ordered alloys and semimetals, every crystal of over 24 atoms, and those with Pr, Nd or a noble gas. Eleven electron barriers with those metals, seven of them Cr's, were then 0.77 eV off, or 0.43 without Cr on BN, which was 2.2 eV too low. Three more were stopped unfinished.", "properties": {"electron barrier": {"bar": "missed, with an error in a change of substrate of 0.63 eV, against a bar of 0.40 and 1.31 for predicting no change", "least_change_taken_as_resolved": "0.65 eV"}, "hole barrier": {"bar": "missed, with an error in a change of substrate of 0.80 eV, against a bar of 0.40 and 1.71 for predicting no change", "least_change_taken_as_resolved": "0.8 eV"}}, "failed": {"a barrier's change between two metals on one substrate": "an error of 0.44 eV, against a bar of 0.40 and 0.38 for predicting no change", "work of separation": "an error in a change of 1.04 J/m², against a bar of 0.45 and 0.54 for predicting no change"}}, "known_limit": "Against measurements of liquid metals on crystals with a gap, this method's works of separation did worse than predicting no change. They are those of ideal, clean faces, and can be many times the measured ones, above all on diamond, SiC and nitrides. Our DFT code often warns that a k-mesh, which is shifted off Γ, lacks the crystal's symmetry. For 107 bulk crystals with that warning, the HSE06 gaps were within 0.1 eV of VASP's. Its effect on the slabs is untested.", "warnings": ["Nothing tests how far the two crystals would react in time, or whether this interface could be grown. Other faces, endings or oxygen contents can give very different values."], "substrate": {"formula": "BaMoO4", "space_group": "I4_1/a", "lattice_lengths_A": [5.588, 5.588, 12.626], "face": "(101)", "cells_in_the_ending": 1, "outer_planes_before_relaxing": "BaO, O at 0.5 Å, O at 1.0 Å, MoO at 1.4 Å", "on_the_relaxed_bare_face": "each element's outermost atom lies at a depth of 0.0 Å for O, 0.1 Å for Ba and 1.1 Å for Mo", "hse06_gap_eV": 5.52, "r2scan_rvv10_gap_without_spin_orbit_coupling_eV": 4.45, "spin_orbit_coupling_included": true, "bare_ionisation_energy_eV": 6.62, "bare_electron_affinity_eV": 1.09}, "film": {"formula": "PdSi", "space_group": "Pnma", "lattice_lengths_A": [5.599, 3.411, 6.148], "face": "(011)", "cells_in_the_ending": 1, "outer_planes_before_relaxing": "Si₂, Pd₂ at 0.8 Å, Pd₂ at 1.1 Å, Si₂ at 1.9 Å", "on_the_relaxed_bare_face": "each element's outermost atom lies at a depth of 0.0 Å for Si and 0.8 Å for Pd", "note": "The lattice lengths are the unstrained crystal's, and the bare levels the strained film's.", "bare_work_function_eV": 4.86}, "fit": "2 cells of PdSi(011) on 2 of BaMoO₄(101), with [100] along [010], in 77.2 Å² and 160 atoms; the film is strained by −0.2% and −1.8% in the plane and +0.9% along its normal", "values": {"electron_barrier_eV": 0.6, "hole_barrier_eV": 4.93, "work_of_separation_J_per_m2": 0.73, "shortest_distance_across_A": 1.74, "interface_dipole_eV": 3.16}, "standard_errors": {}, "definitions": {"electron_barrier_eV": "The substrate's conduction edge less the Fermi level.", "hole_barrier_eV": "The Fermi level less the substrate's valence edge.", "work_of_separation_J_per_m2": "The energy to part the interface into two relaxed slabs, with the film still strained.", "shortest_distance_across_A": "The shortest distance between an atom of the substrate and one of the film.", "interface_dipole_eV": "How far joining raises the film's levels against the substrate's, from where a common vacuum level puts them."}, "search": ["the learned potential PET-MAD, with D3's dispersion, relaxed 32 placings, and has a work of separation of 0.87 J/m² for this one", "BaMoO₄ ends, before relaxing and in one cell of its face, in BaO, O at 0.5 Å, O at 1.0 Å, MoO at 1.4 Å", "PdSi ends, before relaxing and in one cell of its face, in Si₂, Pd₂ at 0.8 Å, Pd₂ at 1.1 Å, Si₂ at 1.9 Å"], "other_endings": [], "bonding": "shortest distance across 1.74 Å (Si–O, the film's atom first); contacts within 1.17 times their covalent radii and 0.7 Å of both atoms' shortest: Si–O 2.6 per nm² at 1.74 Å, Si–Ba 1.3 per nm² at 3.19 Å, Pd–Ba 2.6 per nm² at 3.25–3.41 Å", "structure": {"cell_A": [[5.588, 0.0, 0.0], [0.0, 13.807, 0.0], [0.0, 0.0, 46.08]], "symbols": "Ba O O O Mo O O Mo O O O Ba Ba O O O Mo O O Mo O O O Ba Ba O O O Mo O O Mo O O O Ba Ba O O O Mo O O Mo O O O Ba Ba O O O Mo O O Mo O O O Ba Ba O O O Mo O O Mo O O O Ba Ba O O O Mo O O Mo O O O Ba Ba O O O Mo O O Mo O O O Ba Si Si Pd Pd Pd Pd Si Si Si Si Pd Pd Pd Pd Si Si Si Si Pd Pd Pd Pd Si Si Si Si Pd Pd Pd Pd Si Si Si Si Pd Pd Pd Pd Si Si Si Si Pd Pd Pd Pd Si Si Si Si Pd Pd Pd Pd Si Si Si Si Pd Pd Pd Pd Si Si", "substrate_atoms": 96, "positions_from_the_learned_potential_A": [[2.87, 1.94, 7.26], [1.74, 6.78, 7.14], [3.39, 4.45, 7.43], [0.62, 3.23, 8.01], [2.85, 5.93, 8.21], [1.46, 0.1, 8.47], [4.24, 1.82, 9.46], [0.0, 2.98, 9.63], [2.1, 5.57, 9.79], [4.93, 4.43, 10.4], [1.33, 2.36, 10.63], [2.8, 0.08, 10.9], [2.79, 4.14, 12.17], [4.29, 1.88, 12.41], [3.49, 6.72, 12.66], [0.69, 5.65, 13.14], [0.0, 1.25, 13.45], [1.3, 2.44, 13.68], [4.29, 4.08, 14.5], [0.0, 5.27, 14.73], [4.9, 0.87, 15.04], [4.9, 6.7, 15.51], [1.3, 4.64, 15.76], [2.79, 2.38, 16.0], [2.79, 6.4, 17.28], [4.29, 4.14, 17.52], [0.69, 2.08, 17.77], [3.49, 1.01, 18.25], [0.0, 3.51, 18.56], [1.3, 4.7, 18.79], [4.29, 6.34, 19.61], [2.79, 0.62, 19.84], [4.9, 3.13, 20.15], [2.1, 2.06, 20.62], [1.3, 6.9, 20.87], [2.79, 4.64, 21.11], [5.56, 1.79, 22.36], [4.13, 6.32, 22.91], [0.7, 4.36, 22.81], [3.43, 3.41, 23.94], [0.05, 5.76, 23.68], [3.96, 0.18, 23.72], [1.3, 1.78, 24.88], [2.71, 2.71, 25.38], [5.28, 5.36, 25.34], [2.32, 4.09, 26.63], [3.85, 1.71, 26.19], [5.46, 13.43, 25.89], [0.08, 8.84, 7.26], [4.53, 13.68, 7.14], [0.6, 11.35, 7.43], [3.41, 10.13, 8.01], [0.05, 12.84, 8.21], [4.26, 7.01, 8.47], [1.45, 8.73, 9.46], [2.79, 9.88, 9.63], [4.89, 12.48, 9.79], [2.14, 11.34, 10.4], [4.12, 9.27, 10.63], [0.01, 6.99, 10.9], [0.0, 11.04, 12.17], [1.5, 8.78, 12.41], [0.69, 13.62, 12.66], [3.49, 12.55, 13.14], [2.79, 8.15, 13.45], [4.09, 9.34, 13.68], [1.5, 10.98, 14.5], [2.79, 12.17, 14.73], [2.1, 7.77, 15.04], [2.1, 13.6, 15.51], [4.09, 11.54, 15.76], [0.0, 9.28, 16.0], [0.0, 13.3, 17.28], [1.5, 11.04, 17.52], [3.49, 8.98, 17.77], [0.69, 7.91, 18.25], [2.79, 10.41, 18.56], [4.09, 11.6, 18.79], [1.5, 13.24, 19.61], [0.0, 7.53, 19.84], [2.1, 10.03, 20.15], [4.9, 8.96, 20.62], [4.09, 13.8, 20.87], [0.0, 11.55, 21.11], [2.8, 8.68, 22.31], [1.23, 13.22, 22.86], [3.47, 11.28, 22.84], [0.94, 9.98, 23.91], [2.75, 12.69, 23.65], [1.29, 7.03, 23.83], [4.19, 8.59, 24.76], [0.04, 9.45, 25.31], [2.38, 12.38, 25.33], [5.09, 10.85, 26.14], [0.92, 8.34, 26.59], [2.97, 6.55, 25.86], [4.93, 10.27, 38.94], [4.0, 13.72, 38.94], [0.27, 12.37, 38.17], [3.07, 2.01, 38.18], [0.2, 1.33, 37.88], [3.13, 11.69, 37.89], [1.26, 10.29, 37.25], [2.07, 13.75, 37.24], [4.87, 11.76, 36.09], [4.05, 1.4, 36.1], [0.3, 0.03, 35.3], [3.03, 10.39, 35.31], [0.26, 2.85, 34.98], [3.07, 13.21, 34.98], [1.24, 11.82, 34.18], [2.09, 1.47, 34.18], [4.88, 13.35, 33.15], [4.04, 9.88, 33.13], [0.29, 1.63, 32.39], [3.05, 11.96, 32.37], [0.24, 11.34, 32.03], [3.11, 0.99, 32.04], [1.28, 13.43, 31.28], [2.08, 9.97, 31.24], [4.91, 1.04, 30.14], [4.05, 11.4, 30.11], [0.33, 10.01, 29.51], [3.02, 13.46, 29.49], [0.29, 12.77, 29.23], [3.09, 2.43, 29.3], [1.23, 1.11, 28.46], [2.14, 11.43, 28.41], [4.93, 3.37, 38.94], [4.0, 6.82, 38.94], [0.27, 5.46, 38.17], [3.07, 8.92, 38.18], [0.2, 8.23, 37.88], [3.13, 4.78, 37.89], [1.26, 3.39, 37.25], [2.07, 6.85, 37.24], [4.87, 4.86, 36.09], [4.05, 8.31, 36.1], [0.3, 6.93, 35.3], [3.03, 3.48, 35.31], [0.26, 9.75, 34.98], [3.07, 6.3, 34.98], [1.24, 4.92, 34.18], [2.09, 8.37, 34.18], [4.87, 6.46, 33.12], [4.03, 3.03, 33.15], [0.28, 8.51, 32.29], [3.03, 5.09, 32.3], [0.22, 4.45, 32.03], [3.08, 7.88, 31.96], [1.24, 6.5, 31.17], [2.06, 3.07, 31.31], [4.84, 7.91, 30.02], [4.05, 4.56, 30.04], [0.33, 3.14, 29.49], [2.96, 6.54, 29.24], [0.26, 5.9, 29.04], [3.06, 9.33, 29.14], [1.17, 8.09, 28.28], [2.03, 4.39, 28.3]], "relaxed_positions_A": [[2.87, 1.94, 7.26], [1.74, 6.78, 7.14], [3.39, 4.45, 7.43], [0.62, 3.23, 8.01], [2.85, 5.93, 8.21], [1.46, 0.1, 8.47], [4.24, 1.82, 9.46], [0.0, 2.98, 9.63], [2.1, 5.57, 9.79], [4.93, 4.43, 10.4], [1.33, 2.36, 10.63], [2.8, 0.08, 10.9], [2.79, 4.14, 12.17], [4.29, 1.88, 12.41], [3.49, 6.72, 12.66], [0.69, 5.65, 13.14], [0.0, 1.25, 13.45], [1.3, 2.44, 13.68], [4.29, 4.08, 14.5], [0.0, 5.27, 14.73], [4.9, 0.87, 15.04], [4.9, 6.7, 15.51], [1.3, 4.64, 15.76], [2.79, 2.38, 16.0], [2.79, 6.4, 17.28], [4.29, 4.14, 17.52], [0.69, 2.08, 17.77], [3.49, 1.01, 18.25], [0.0, 3.51, 18.56], [1.3, 4.7, 18.79], [4.29, 6.34, 19.61], [2.79, 0.62, 19.84], [4.9, 3.13, 20.15], [2.1, 2.06, 20.62], [1.3, 6.9, 20.87], [2.79, 4.64, 21.11], [5.56, 1.82, 22.47], [4.17, 6.35, 22.77], [0.7, 4.38, 22.75], [3.38, 3.39, 23.83], [0.04, 5.78, 23.62], [4.01, 0.12, 23.71], [1.29, 1.76, 24.84], [2.69, 2.72, 25.32], [5.21, 5.32, 25.24], [2.33, 4.1, 26.58], [3.86, 1.71, 26.08], [5.42, 13.39, 25.98], [0.08, 8.84, 7.26], [4.53, 13.68, 7.14], [0.6, 11.35, 7.43], [3.41, 10.13, 8.01], [0.05, 12.84, 8.21], [4.26, 7.01, 8.47], [1.45, 8.73, 9.46], [2.79, 9.88, 9.63], [4.89, 12.48, 9.79], [2.14, 11.34, 10.4], [4.12, 9.27, 10.63], [0.01, 6.99, 10.9], [0.0, 11.04, 12.17], [1.5, 8.78, 12.41], [0.69, 13.62, 12.66], [3.49, 12.55, 13.14], [2.79, 8.15, 13.45], [4.09, 9.34, 13.68], [1.5, 10.98, 14.5], [2.79, 12.17, 14.73], [2.1, 7.77, 15.04], [2.1, 13.6, 15.51], [4.09, 11.54, 15.76], [0.0, 9.28, 16.0], [0.0, 13.3, 17.28], [1.5, 11.04, 17.52], [3.49, 8.98, 17.77], [0.69, 7.91, 18.25], [2.79, 10.41, 18.56], [4.09, 11.6, 18.79], [1.5, 13.24, 19.61], [0.0, 7.53, 19.84], [2.1, 10.03, 20.15], [4.9, 8.96, 20.62], [4.09, 13.8, 20.87], [0.0, 11.55, 21.11], [2.81, 8.69, 22.39], [1.3, 13.27, 22.7], [3.46, 11.27, 22.76], [0.9, 9.98, 23.79], [2.75, 12.69, 23.58], [1.29, 7.03, 23.83], [4.19, 8.54, 24.7], [0.05, 9.42, 25.24], [2.3, 12.36, 25.22], [5.08, 10.8, 26.09], [0.89, 8.32, 26.55], [2.99, 6.6, 25.92], [4.93, 10.27, 38.98], [3.99, 13.72, 38.98], [0.27, 12.36, 38.21], [3.07, 2.01, 38.22], [0.2, 1.32, 37.92], [3.13, 11.68, 37.92], [1.26, 10.29, 37.28], [2.07, 13.74, 37.28], [4.87, 11.75, 36.13], [4.05, 1.4, 36.13], [0.3, 0.02, 35.34], [3.03, 10.38, 35.34], [0.26, 2.85, 35.02], [3.07, 13.2, 35.02], [1.24, 11.82, 34.22], [2.09, 1.46, 34.22], [4.85, 13.37, 33.18], [4.06, 9.9, 33.15], [0.3, 1.63, 32.4], [3.04, 11.96, 32.36], [0.23, 11.38, 32.04], [3.12, 1.03, 32.06], [1.31, 13.45, 31.3], [2.05, 9.98, 31.23], [4.92, 1.05, 30.09], [4.02, 11.39, 30.07], [0.3, 10.01, 29.47], [3.03, 13.47, 29.45], [0.29, 12.75, 29.3], [3.07, 2.43, 29.3], [1.26, 1.07, 28.4], [2.11, 11.42, 28.34], [4.93, 3.36, 38.98], [3.99, 6.81, 38.98], [0.27, 5.46, 38.21], [3.07, 8.91, 38.22], [0.2, 8.23, 37.92], [3.13, 4.78, 37.92], [1.26, 3.38, 37.28], [2.07, 6.84, 37.28], [4.87, 4.85, 36.13], [4.05, 8.3, 36.13], [0.3, 6.93, 35.34], [3.03, 3.48, 35.34], [0.26, 9.75, 35.02], [3.07, 6.3, 35.02], [1.24, 4.91, 34.22], [2.09, 8.37, 34.22], [4.84, 6.49, 33.14], [4.06, 3.05, 33.17], [0.28, 8.52, 32.28], [3.03, 5.09, 32.27], [0.22, 4.48, 32.03], [3.07, 7.9, 31.97], [1.24, 6.51, 31.18], [2.03, 3.07, 31.31], [4.82, 7.9, 29.97], [4.05, 4.57, 29.99], [0.33, 3.15, 29.43], [2.96, 6.54, 29.17], [0.28, 5.92, 29.02], [3.04, 9.32, 29.14], [1.15, 8.11, 28.25], [2.03, 4.37, 28.27]], "largest_force_eV_per_A": 0.051}, "run_times": ["structure search with the learned potential PET-MAD and D3 (160 atoms): 364 s on 16 vCPUs (AMD EPYC).", "r²SCAN+rVV10 potentials and edges of a bulk crystal in our DFT code (12 atoms): 6 s on 16 vCPUs (AMD EPYC).", "HSE06 band edges of a bulk crystal in our DFT code (12 atoms): 9 s on 16 vCPUs (AMD EPYC).", "r²SCAN+rVV10 relaxation of a slab in our DFT code, 3 runs (64 to 160 atoms): 117 to 829 s each on 16 vCPUs (Intel Xeon).", "r²SCAN+rVV10 single point of a slab in our DFT code, 3 runs (64 to 160 atoms): 52 to 626 s each on 16 vCPUs (Intel Xeon)."]}